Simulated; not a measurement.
{"film": "amorphous Sn–Zn oxide (Sn:Zn = 1:2)", "defect": "one H in an oxygen vacancy", "series": "Single H atoms in oxygen vacancies in amorphous Sn–Zn oxide (Sn:Zn = 1:2), from site to site", "method": "Plane-wave PAW DFT in our DFT code, at the one k-point (¼, ¼, ¼) and at the film's own fixed lattice. r²SCAN found the structures, with the middle of a smooth cutoff at 330 eV in the searches and then at 540 eV. HSE06, DD-PBE0 and HISS are single points at those structures, at 510 eV. DD-PBE0 has 1/ε∞ = 0.269 of exact exchange, by the film's calculated ε∞, and HISS is a double range-separated hybrid. An even number of electrons was relaxed without spin, and then tested for a lower magnetic state in r²SCAN, but in the hybrids only at saddles with a narrow gap. \"HSE06, relaxed\" is no single point, but has each structure converged again in HSE06. At each charge DFT relaxed starting structures about the site, and for a full shell that stayed there a learned potential proposed more. The lowest form at the site was taken, which needn't be the lowest in the cell. Where hops were searched, it then settled, step by step, into any lower minimum that it reaches with its electrons kept, either over less than 0.2 eV or, if that minimum is no hop away, by a way no higher than its lowest hop. Values are for the settled form unless they say otherwise. Only forms with the H on metal were searched, and a hydroxyl beside trapped electrons may lie lower, as one did by 1.1 eV in r²SCAN in a cell of amorphous SnO₂. Further electrons count as the defect's if a metal within 4.2 Å of the H has a good share of them, so their trap may be a new bond beside it. Some starts at −1 moved metals, an O or the H by 1 to 3 Å to make room for one, and how fast such a form arises is unknown. The learned potential followed up only the first round of those starts, and only where that gave a new or lower form. A hop moves an O or H by over 1.5 Å to another site, or changes what an H is bonded to. It keeps any trapped electrons at every minimum and saddle on its way, and in r²SCAN has a barrier back of at least 0.15 eV. Its barrier is r²SCAN's highest saddle over the start, with no zero-point energy or correction for images. Where it has several, those within 0.1 eV of that one were tested too, and some lower ones, as where its prefactor is large. Its rate adds the waiting time over any of them that lengthens the wait by a quarter or more in some method. An untested one may still be the slowest. A rate is along that one way, and counts no time in any minimum but the start. A hop's end may fall further. A single hop may be undone, so these aren't the activation energies of diffusion. Climbing-image nudged elastic bands (NEBs) ran towards the likeliest neighbouring minima. A saddle was sought at each hump, and any that converged was relaxed down both sides, until saddles, or NEBs with no hump, joined the two ends, or a few rounds had run. The lowest hops found are given, with each sort of end in turn. Rates are from harmonic transition-state theory with quantum modes and no thermal expansion, times Skodje and Truhlar's tunnelling factor for a parabolic barrier. A prefactor is one saddle's rate divided by exp(−barrier/kT), so it includes the zero-point energy, which the barrier leaves out. Every method's rate has r²SCAN's prefactor, in which any other mode within 15 cm⁻¹ of zero counts as 15. The modes are the whole cell's, at the lower cutoff. Structures and charges are r²SCAN's. A metal counts as bonded to O and to H within 2.6 and 2.35 Å for Sn and 2.5 and 2.25 Å for Zn. A bond to O is broken or made if it passes that by 0.15 Å on both sides. Coordinates are in Å from the O, the vacant site, the H or the middle of two H.", "film's_making": "The film is modelled by 6 cubic and periodic cells of 154 atoms, with no surface and no hydrogen of their own. They're fully oxidised (Sn at +4, Zn at +2), so no cation dopes them, and they have no carriers. A learned potential cooled each from a melt, at 30 K/ps from 1,900 to 700 K, at no pressure. Its cations began mixed at random, and cells so small can't show whether they would separate. 1 more of this film's cells was dropped for beginning to crystallise. r²SCAN relaxed the cells to zero pressure, though a cube keeps a shear stress, mostly of 1 to 2 GPa, and aged them: it put a vacancy (neutral, and +2) or a proton at each O, or a hydride beside each metal atom, relaxed, undid that and relaxed again, and kept forms that were over 0.04 eV lower with no O–O or metal–metal bond. A wider search can still find lower ones. A sputtered or ALD film isn't made so, and its structure may differ.", "known_errors": "A random sample of defects was repeated, across some tens of amorphous oxides of In or Sn with various other cations. At the same structures, 55 r²SCAN barriers differed in VASP by 0.04 eV (root mean square; 5% of their mean). Against the RPA at the same structures, 227 barriers differed by 14% of their mean in r²SCAN, 8% in HSE06, 7% in DD-PBE0 and 18% in HISS (root mean squares). On average r²SCAN's were 7% lower, and HISS's 7% higher. The following tests are of the same methods in amorphous In–Ga–Zn oxides, and not in this film. At 34 sites r²SCAN's search was repeated with twice the effort and another seed. Of their 50 lowest barriers, 37 stayed within 0.05 eV. The rest moved by a median of 24%, and three several-fold, mostly as the defect began in another form. At the full cutoff and with opposite finite differences, 12 hops' r²SCAN prefactors moved by 0.08 of a decade (root mean square; 20%), but the harmonic approximation itself wasn't tested. Converged again in cells eight times as large, in r²SCAN at the lower cutoff, 61 barriers moved by 0.10 eV (root mean square; 12% of their mean), and most where the defect rearranges the film widely. Nine more had saddles whose filled level lay over r²SCAN's conduction edge or within 0.3 eV of it, and at least four of those ionised. Even with their electrons kept at the defect, the nine fell by 25% on average (17% in HSE06 at those structures), and two by over 75%.", "lab_check": "Nothing that this method gives for defects in this film has been checked against measurements. Against six measured amorphous oxides with Sn or Mg, HSE06's gaps were on average 31% too narrow, and HISS's and DD-PBE0's 12 and 15% off (root mean squares). What follows is of the same method in oxides of In, Ga and Zn alone. We found no measured barrier or rate that is known to be this defect's, so these values are unchecked. Models of films' anneals and transistors' drift that were built on like calculations have missed their tests against measurements.", "cell": {"atoms": "Sn22 Zn44 O88", "side_Å": 12.36, "film's_density_g/cm³": 5.98}, "site": "cell 1, site 134 (Sn2Zn2), an O that was chosen at random, apart from its cell's others", "charges": [{"charge": "+1", "start": {"vacant_O_site_in_the_perfect_film": {"its_metals_(and_how_many_O_each_has)": "Zn at 1.95 Å (5 O), Sn at 2.00 Å (5 O), Sn at 2.12 Å (6 O), Zn at 2.46 Å (5 O)", "Bader_charge_e": -1.3, "electron's_potential_energy_over_the_mean_at_O_eV": -0.25}, "hydrogen_is": "H on metal", "hydrogen": [{"nearest_O_Å": 2.487, "its_metals": "Zn at 1.64 Å (3 O), Zn at 1.69 Å (3 O)", "Bader_charge_e": -0.41}]}, "search": "66 relaxations at neighbouring places, 29 NEBs and 38 saddles", "ionising": "It can give electrons to the conduction band, as it becomes a hydroxyl. In r²SCAN the lowest such way found has its top 1.59 eV over the start. That is only an upper bound, and has no rate, since the band lies well over its true edge at this k-point.", "hops": [{"hop": "H moves among the metals", "saddles_on_the_way": 2, "H_moves_Å": [2.7], "film's_change": {"furthest_move": "O by 0.84 Å", "move_over_0.5_Å": "2 O and 4 Zn", "bonds_broken": "5 Zn–O", "bonds_made": "3 Zn–O"}, "saddle": {"its_unstable_mode_moves_most": "H", "hydrogen": [{"nearest_O_Å": 2.194, "its_metals": "Zn at 1.62 Å (3 O), Zn at 1.67 Å (3 O)", "Bader_charge_e": -0.44}], "atoms_within_3.5_Å_of_the_moving_H_xyz": "H 0.00 0.00 0.00; Zn -1.00 1.07 0.68; Zn 0.09 -0.55 -1.58; O 1.65 -1.28 -0.67; O -1.42 -0.27 2.03; Zn 1.65 -1.74 1.29; Zn -1.51 -1.98 1.15; O -1.62 2.25 -0.73; Zn 1.72 2.15 1.19; O 0.40 1.02 -2.81; O -1.72 -0.39 -2.48; O -0.06 2.48 1.76; O 0.06 -2.62 2.04", "imaginary_wavenumber_cm⁻¹": 227}, "end": {"hydrogen_is": "H on metal", "hydrogen": [{"nearest_O_Å": 2.417, "its_metals": "Zn at 1.66 Å (3 O), Zn at 1.72 Å (3 O), Zn at 1.88 Å (3 O)", "Bader_charge_e": -0.45}]}, "end_over_the_start_eV": {"r²SCAN": 0.68, "HSE06": 0.67, "DD-PBE0": 0.69, "HISS": 0.79, "HSE06, relaxed": 0.69}, "barrier_eV": {"r²SCAN": 0.97, "HSE06": 0.93, "DD-PBE0": 0.94, "HISS": 1.02, "HSE06, relaxed": 0.96}, "barrier's_range_across_methods": {"eV": 0.09, "percent_of_their_mean": 9}, "zero-point_change_eV": 0.0, "rates": {"100 °C": {"prefactor_THz": 10.0, "log10_of_the_rate_per_second": {"r²SCAN": -0.1, "HSE06": 0.4, "DD-PBE0": 0.3, "HISS": -0.8, "HSE06, relaxed": 0.0}, "range_in_decades": 1.2, "H's_rate_over_D's": 1.2}, "250 °C": {"prefactor_THz": 11.0, "log10_of_the_rate_per_second": {"r²SCAN": 3.7, "HSE06": 4.1, "DD-PBE0": 4.0, "HISS": 3.2, "HSE06, relaxed": 3.8}, "range_in_decades": 0.8, "H's_rate_over_D's": 1.2}, "400 °C": {"prefactor_THz": 12.0, "log10_of_the_rate_per_second": {"r²SCAN": 5.8, "HSE06": 6.1, "DD-PBE0": 6.0, "HISS": 5.4, "HSE06, relaxed": 5.9}, "range_in_decades": 0.6, "H's_rate_over_D's": 1.2}}}, {"hop": "from H on metal to a hydroxyl", "saddles_on_the_way": 1, "H_moves_Å": [1.58], "film's_change": {"furthest_move": "Zn by 0.34 Å"}, "saddle": {"its_unstable_mode_moves_most": "H", "hydrogen": [{"nearest_O_Å": 1.343, "next_O_Å": 2.93, "between_those_O_Å": 2.95, "nearest_O's_metals": "Zn at 1.98 Å (5 O), Zn at 2.09 Å (4 O), Sn at 2.12 Å (6 O)", "its_metals": "Zn at 1.84 Å (3 O), Zn at 2.09 Å (3 O)", "Bader_charge_e": 0.07}], "atoms_within_3.5_Å_of_the_moving_H_xyz": "H 0.00 0.00 0.00; O -0.43 -0.92 -0.88; Zn 0.58 -0.81 1.55; Zn 0.32 1.78 1.06; Zn -1.96 -1.53 0.40; Sn 1.25 -2.17 -1.26; Zn -1.15 -0.44 -2.66; O 1.62 -2.33 0.72; O 1.32 2.68 -0.45; O -1.04 -2.08 2.01; Zn -2.61 1.57 0.70; O -2.66 -0.02 1.67; O -1.00 1.52 -2.72; O 2.85 -1.01 -1.63", "imaginary_wavenumber_cm⁻¹": 1370}, "end": {"hydrogen_is": "a hydroxyl", "hydrogen": [{"nearest_O_Å": 0.99, "next_O_Å": 2.77, "between_those_O_Å": 3.01, "nearest_O's_metals": "Zn at 2.02 Å (5 O), Zn at 2.18 Å (4 O), Sn at 2.20 Å (6 O)", "Bader_charge_e": 0.54}], "trapped_electrons": {"of_the_highest_filled_level": "Zn with 3 O has 17% (and gains 0.47 e), Zn with 3 O has 16% (and gains 0.40 e)", "closest_of_those_metals": "Zn–Zn at 2.64 Å, against 4.84 in the perfect film"}}, "end_over_the_start_eV": {"r²SCAN": 0.63, "HSE06": 0.65, "DD-PBE0": 0.7, "HISS": 0.97, "HSE06, relaxed": 0.63}, "barrier_eV": {"r²SCAN": 1.05, "HSE06": 1.13, "DD-PBE0": 1.17, "HISS": 1.44, "HSE06, relaxed": 1.16}, "barrier's_range_across_methods": {"eV": 0.4, "percent_of_their_mean": 33}, "zero-point_change_eV": -0.1, "rates": {"100 °C": {"prefactor_THz": 1400.0, "log10_of_the_rate_per_second": {"r²SCAN": 1.0, "HSE06": -0.1, "DD-PBE0": -0.7, "HISS": -4.3, "HSE06, relaxed": -0.5}, "range_in_decades": 5.4, "H's_rate_over_D's": 4.5}, "250 °C": {"prefactor_THz": 340.0, "log10_of_the_rate_per_second": {"r²SCAN": 4.5, "HSE06": 3.7, "DD-PBE0": 3.2, "HISS": 0.6, "HSE06, relaxed": 3.4}, "range_in_decades": 3.8, "H's_rate_over_D's": 2.4}, "400 °C": {"prefactor_THz": 200.0, "log10_of_the_rate_per_second": {"r²SCAN": 6.5, "HSE06": 5.9, "DD-PBE0": 5.5, "HISS": 3.5, "HSE06, relaxed": 5.6}, "range_in_decades": 3.0, "H's_rate_over_D's": 1.9}}}, {"hop": "H moves among the metals", "saddles_on_the_way": 2, "H_moves_Å": [2.9], "film's_change": {"furthest_move": "Zn by 1.21 Å", "move_over_0.5_Å": "6 Zn, 1 Sn and 2 O", "bonds_broken": "3 Sn–O and 6 Zn–O", "bonds_made": "1 Sn–O and 7 Zn–O"}, "saddle": {"its_unstable_mode_moves_most": "H", "hydrogen": [{"nearest_O_Å": 2.446, "its_metals": "Sn at 1.86 Å (4 O), Zn at 2.24 Å (3 O)", "Bader_charge_e": -0.43}], "atoms_within_3.5_Å_of_the_moving_H_xyz": "H 0.00 0.00 0.00; Sn -0.14 -1.38 -1.23; Zn -0.55 -1.37 1.69; O -2.07 -0.82 -1.01; O 2.34 0.37 0.83; O 0.37 -2.47 0.41; Zn 1.69 1.96 -0.18; O 1.73 -1.06 -1.90; O -0.05 2.75 -0.77; Zn 2.18 -1.58 0.95; Zn -0.95 2.59 1.00; O 0.27 2.13 2.39; Zn 1.81 0.82 2.71; O -0.90 -0.49 3.31", "imaginary_wavenumber_cm⁻¹": 233}, "end": {"hydrogen_is": "H on metal", "hydrogen": [{"nearest_O_Å": 2.556, "its_metals": "Sn at 1.82 Å (4 O), Zn at 1.95 Å (4 O)", "Bader_charge_e": -0.45}]}, "end_over_the_start_eV": {"r²SCAN": 0.18, "HSE06": 0.06, "DD-PBE0": 0.05, "HISS": -0.03, "HSE06, relaxed": 0.1}, "barrier_eV": {"r²SCAN": 1.26, "HSE06": 1.28, "DD-PBE0": 1.31, "HISS": 1.53, "HSE06, relaxed": 1.32}, "barrier's_range_across_methods": {"eV": 0.27, "percent_of_their_mean": 20}, "zero-point_change_eV": -0.07, "rates": {"100 °C": {"prefactor_THz": 23.0, "log10_of_the_rate_per_second": {"r²SCAN": -3.7, "HSE06": -4.0, "DD-PBE0": -4.3, "HISS": -7.2, "HSE06, relaxed": -4.4}, "range_in_decades": 3.6, "H's_rate_over_D's": 1.4}, "250 °C": {"prefactor_THz": 16.0, "log10_of_the_rate_per_second": {"r²SCAN": 1.1, "HSE06": 0.8, "DD-PBE0": 0.6, "HISS": -1.5, "HSE06, relaxed": 0.5}, "range_in_decades": 2.6, "H's_rate_over_D's": 1.3}, "400 °C": {"prefactor_THz": 13.0, "log10_of_the_rate_per_second": {"r²SCAN": 3.7, "HSE06": 3.5, "DD-PBE0": 3.3, "HISS": 1.7, "HSE06, relaxed": 3.3}, "range_in_decades": 2.0, "H's_rate_over_D's": 1.3}}}]}], "note_on_the_runs": "A run of rough relaxations has up to four, with the time of all and the steps of the longest.", "run_times": ["rough r²SCAN relaxations of a search, in our DFT code, 18 runs (154 atoms): 330 to 1,249 s each on 4 vCPUs (AMD EPYC, Intel Xeon).", "rough r²SCAN bands, with their saddles and descents, in our DFT code, 29 runs (154 atoms): 283 to 7,036 s each on 4 vCPUs (AMD EPYC, Intel Xeon).", "r²SCAN saddle search and single point, in our DFT code, 4 runs (154 atoms): 180 to 512 s each on 8 vCPUs (AMD EPYC, Intel Xeon).", "single points in HSE06, DD-PBE0, HISS, with the search for lower states, in our DFT code, 6 runs (154 atoms): 36 to 64 s each on one H100.", "HSE06 saddle search and single point, in our DFT code, 3 runs (154 atoms): 27 to 36 s each on one H100.", "r²SCAN relaxation and single point, in our DFT code, 3 runs (154 atoms): 147 to 304 s each on 8 vCPUs (AMD EPYC, Intel Xeon).", "HSE06 relaxation and single point, in our DFT code, 3 runs (154 atoms): 20 to 26 s each on one H100.", "the whole cell's rough r²SCAN force constants, by finite differences, in our DFT code, 4 runs (154 atoms): 138 to 161 s each on one H100."]}